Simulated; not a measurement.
{"film": "amorphous In–Ga–Zn oxide (In:Ga:Zn = 2:1:1)", "defect": "an added N₂ molecule", "method": "Plane-wave PAW DFT in our DFT code, at the one k-point (¼, ¼, ¼) and at the film's own fixed lattice. r²SCAN found the structures, with the middle of a smooth cutoff at 330 eV in the searches and then at 540 eV. HSE06, DD-PBE0 and HISS are single points at those structures, at 510 eV. DD-PBE0 has 1/ε∞ = 0.267 of exact exchange, by the film's calculated ε∞, and HISS is a double range-separated hybrid. An even number of electrons was relaxed without spin, and then tested for a lower magnetic state in r²SCAN, but not in the hybrids. \"HSE06, relaxed\" is no single point, but has each structure converged again in HSE06. At each charge DFT relaxed starting structures about the site. Where a first round of those gave a form of the wanted sort, with an even number of electrons, a learned potential proposed more. The lowest form of that sort was taken, which needn't be the lowest in the cell. Where hops were searched, it then settled, step by step, into any lower minimum that it reaches with its charge kept, either over less than 0.2 eV or, if that minimum is no hop away, by a way no higher than its lowest hop. The film wasn't annealed about it. Only whole, neutral N₂ was searched. The first starts lay within about 3.5 Å of the chosen O, and were followed wherever they relaxed to. No dispersion correction was added, which would lower a molecule's energy in the film. Its turning and rattling are treated as harmonic vibrations, which is crude in a wide void. A hop moves the defect by over 1.5 Å, or changes which anions are bonded to each other. It keeps its charge all the way, and in r²SCAN has a barrier back of at least 0.15 eV. Ways on which the charge leaves for a band weren't aimed at, and don't count. A hop may only cross the void that it's in, and leaving that can take several times as much, so the lowest doesn't show how mobile it is. It starts beside its cell's widest void, so the barriers to leaving that are probably higher than those between narrower places. A hop's barrier is r²SCAN's highest saddle over the start, with no zero-point energy or correction for images. Where it has several, those within 0.1 eV of that one were tested too, and some lower ones, as where its prefactor is large. Its rate adds the waiting time over any of them that lengthens the wait by a quarter or more in some method. An untested one may still be the slowest. A rate is along that one way, and counts no time in any minimum but the start. A hop's end may fall further. A single hop may be undone, so these aren't the activation energies of diffusion. Rates are from harmonic transition-state theory with quantum modes and no thermal expansion, times Skodje and Truhlar's tunnelling factor for a parabolic barrier. A prefactor is one saddle's rate divided by exp(−barrier/kT), so it includes the zero-point energy, which the barrier leaves out. Every method's rate has r²SCAN's prefactor, in which any other mode within 15 cm⁻¹ of zero counts as 15. A hop is a site's lowest of its sort in r²SCAN, even where the defect would sooner ionise. A site has no value where none of that sort was converged, and may have none where its search suggests a lower one, so those that have one needn't be typical. Nor has it one in a method in which the hop is shallow, with a filled level at its start or a counted saddle over the conduction edge or within 0.3 eV of it. Of a site's hops that end with the same sort of bonds among anions, only the lowest counts, and none does where a lower way was left unjoined. Two sites that lead to one form and hop count once. Each quantity is over the sites that have it in all the methods shown, if there are at least four, and a method that lacks over a fifth of its sites isn't shown. Any groups are by the metals about the defect's anion at the start.", "film's_making": "The film is modelled by 8 cubic, periodic and stoichiometric cells of 171 atoms, with no surface and no hydrogen of their own. A learned potential cooled each from a melt, at 10 K/ps from 1,900 to 700 K, at no pressure. r²SCAN relaxed the cells to zero pressure, though a cube keeps a shear stress of about 1 GPa, and aged them: it put a vacancy (neutral, and +2) or a proton at each O, or a hydride beside each metal atom, relaxed, undid that and relaxed again, and kept any form that was over 0.04 eV lower with no O–O or metal–metal bond. A wider search can still find lower ones. A sputtered or ALD film isn't made so, and its structure may differ.", "known_errors": {"hops": "At 14 sites of seven such defects in two compositions, r²SCAN's search was repeated with about twice the starts and paths. Two, of F and Cl in an O's place, found lower starts and hadn't ended. Of the others' 14 lowest barriers, eight stayed within 0.05 eV, and six fell, by 3 to 23%, so a lower hop is often missed. Converged again in cells four times as large, in r²SCAN at the lower cutoff, 13 barriers moved by 0.06 eV (root mean square; 4% of their mean), and one of them by about 20%. Another, which moves 26 atoms, didn't converge there. At the same structures, 94 r²SCAN barriers, none of them O₂'s, differed in VASP by 0.05 eV (root mean square; 4% of their mean), and the oxide ion's by 9%. Against the RPA at the same structures, 131 barriers of F, Cl, N₂ and the oxide ion differed by 8% in r²SCAN, 4% in HSE06, 5% in DD-PBE0 and 14% in HISS (root mean squares, over their mean of 1.3 eV). These defects' prefactors weren't tested, and nor was the harmonic approximation."}, "lab_check": {"hops": "We know of no measured barrier or rate that is surely this defect's, so these values are unchecked."}, "density_g/cm³": 6.1, "sites": "8 in 8 cells, each an O that was chosen beside its cell's widest void", "sites_at_which_a_hop_was_found,_by_charge": {"0": 8}, "the barrier of the lowest hop found at charge 0 (N₂ moves to another place), in eV": {"sites": 8, "mean": {"r²SCAN": 1.8, "HSE06": 1.8, "DD-PBE0": 1.79, "HISS": 1.76}, "standard_deviation": {"r²SCAN": 1.13, "HSE06": 1.18, "DD-PBE0": 1.17, "HISS": 1.17}, "least": {"r²SCAN": 0.44, "HSE06": 0.4, "DD-PBE0": 0.39, "HISS": 0.34}, "most": {"r²SCAN": 3.66, "HSE06": 3.83, "DD-PBE0": 3.83, "HISS": 3.88}}, "log10 of the rate per second of the lowest hop found at charge 0 (N₂ moves to another place), at 100 °C": {"sites": 8, "mean": {"r²SCAN": -12.5, "HSE06": -12.4, "DD-PBE0": -12.3, "HISS": -12.0}, "standard_deviation": {"r²SCAN": 16.0, "HSE06": 16.6, "DD-PBE0": 16.5, "HISS": 16.4}}, "log10 of the rate per second of the lowest hop found at charge 0 (N₂ moves to another place), at 250 °C": {"sites": 8, "mean": {"r²SCAN": -5.4, "HSE06": -5.4, "DD-PBE0": -5.3, "HISS": -5.1}, "standard_deviation": {"r²SCAN": 11.6, "HSE06": 12.0, "DD-PBE0": 11.9, "HISS": 11.9}}, "log10 of the rate per second of the lowest hop found at charge 0 (N₂ moves to another place), at 400 °C": {"sites": 8, "mean": {"r²SCAN": -1.5, "HSE06": -1.5, "DD-PBE0": -1.5, "HISS": -1.3}, "standard_deviation": {"r²SCAN": 9.2, "HSE06": 9.5, "DD-PBE0": 9.4, "HISS": 9.4}}}